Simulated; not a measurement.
{"formula": "RbP7", "space_group": "Pbcm", "property": "band gap", "method": {"name": "HSE06, without phonons or spin–orbit coupling, but for the values that name the coupling", "program": "dft", "known_error": "In our tests on 150 semiconductors to which it gave 1 to 4 eV, HSE06 missed the measured gap by 0.3 eV on average, and was up to about 1 eV too narrow in ionic ones."}, "notes": ["HSE06's band edges were sought on its k-mesh, at points where the ground state's bands lie at or near their edges, and where its own levels pointed to a narrower gap. So a place that symmetry doesn't fix is usually taken from those bands, and is only rough.", "Coordinates of k are in the reciprocal axes of the conventional cell."], "values": {"band_gap_eV": 1.9, "gap_type": "indirect, but nearly direct", "valence_top_at": "Γ", "conduction_bottom_at": "near k = (0, 0, 0.22)", "least_direct_gap_eV": 1.91, "least_direct_gap_at": "Γ", "band_gap_with_spin_orbit_eV": 1.9}, "structure": {"cell": {"a": 8.824, "b": 9.247, "c": 9.686}, "sites": [["Rb", "4c", 0.2072, 0.25, 0], ["P", "4d", 0.0782, 0.6883, 0.25], ["P", "4d", 0.2469, 0.5225, 0.25], ["P", "4d", 0.4464, 0.6561, 0.25], ["P", "8e", 0.1659, 0.6187, 0.6346], ["P", "8e", 0.4036, 0.6777, 0.5909]], "relaxed_in": "r²SCAN+rVV10", "starting_structure": "a guess, made by putting other elements into another crystal's structure, and relaxing or resizing it with learned potentials"}, "ground_state": {"method": "r²SCAN+rVV10", "program": "dft", "energy_above_hull_meV_per_atom": 0, "band_gap_eV": 1.41, "magnetic_order": "none"}, "notes_on_the_results": {"notes": ["At their nearest, the two edges' k-points lie 0.14 Å⁻¹ apart.", "Spin–orbit coupling doesn't change the gap in r²SCAN on this structure, and so is taken not to change HSE06's."]}, "run_times": {"this_property": ["HSE06 single point with band energies (32 atoms, 3×3×3 k-mesh, bands at 8 k-points): 34 s on 32 vCPUs (Intel Xeon).", "r²SCAN single point (32 atoms, 3×3×3 k-mesh): 73 s on 4 vCPUs (Intel Xeon).", "r²SCAN single point (32 atoms, 54 k-points): 14 s on 16 vCPUs (Intel Xeon).", "r²SCAN single point with band energies, 2 runs (32 atoms, 3×3×3 k-mesh): 13 s (bands at 17 k-points) and 38 s (bands at 48 k-points) on 16 vCPUs (Intel Xeon).", "r²SCAN+SOC single point with band energies (32 atoms, 3×3×3 k-mesh, with a search for the band edges over many further k-points): 32 s on 16 vCPUs (Intel Xeon).", "Together these used 49 vCPU-minutes.", "Of these, the runs added for a study of the band edges with spin–orbit coupling (methods run: r²SCAN, r²SCAN+SOC) used 31 vCPU-minutes.", "A calculation may also rest on runs that weren't added for it."]}}